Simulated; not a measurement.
{"material": "P6₃/mmc BaAgP(10-10) on I-42m Cu₂CdGeTe₄(001)", "family": "junctions of semiconductors and insulators", "design": {"substrate": "Cu2CdGeTe4", "film": "BaAgP", "fit": 1}, "method": "One abrupt interface between two stoichiometric slabs in vacuum, at 0 K, with the film strained to the substrate. Indices are on the axes of each space group's standard setting. Each crystal was relaxed beforehand in r²SCAN+rVV10 in VASP. The learned potential PET-MAD ranked its faces and endings, and with D3 chose the arrangement, and but for magnetic metals and some other magnets set the film's thinning and inner displacements and each slab's far face, which DFT holds as they are. r²SCAN+rVV10 in our DFT code (PAW, 480 eV, dipole correction) relaxed up to 6 Å on each side of the interface, and the same atoms of each slab alone, for up to three pairs of endings. The values are those of the pair with the highest work of separation less the cost of its two cuts, which is the potential's less what the bare slabs gain in DFT. Band edges are those of the unstrained bulk crystals in HSE06, plus any spin–orbit shift from r²SCAN in VASP, lined up by the atoms' potentials in each slab's middle, and followed to the interface along any field there.", "check_against_measurements": {"summary": "The valence offsets were compared with published measurements on 103 pairs, whatever face was measured, and the conduction offsets on 40, many of them derived from measured gaps. They were 0.91 and 0.93 eV off (root mean square). Half of the valence offsets were within 0.38 eV, but 19 missed by over 1 eV, and the worst by 3.9 eV. Sorted afterwards, those with a face that is said to be made neutral by a partly filled plane, or with a warning of a field, did no better than predicting no change, and those with a gap of over 6 eV were about 1.2 eV off. The work and the dipole are unchecked. About a fifth of the library was added after this comparison: most of its magnets, ordered alloys and semimetals, every crystal of over 24 atoms, and those with Pr, Nd or a noble gas.", "properties": {"valence offset": {"bar": "missed, with a mean error in a change of 0.92 eV, against a bar of 0.35 and 1.76 for predicting no change", "least_change_taken_as_resolved": "0.95 eV"}, "conduction offset": {"bar": "missed, with a mean error in a change of 0.70 eV, against a bar of 0.35 and 1.42 for predicting no change", "least_change_taken_as_resolved": "0.95 eV"}}}, "warnings": ["Spin–orbit coupling may close or invert Cu₂CdGeTe₄'s gap, which these edges don't allow for, so they may be out by a few tenths of an eV.", "Nothing tests how far the two crystals would react in time, or whether this interface could be grown. Other faces, endings or oxygen contents can give very different values."], "caution": "Some of these results are doubtful; see the notes after them.", "substrate": {"formula": "Cu2CdGeTe4", "space_group": "I-42m", "lattice_lengths_A": [6.153, 6.153, 11.938], "face": "(001)", "cells_in_the_ending": 1, "outer_planes_before_relaxing": "Cu, Te₂ at 1.3 Å, CdGe at 3.0 Å (the cut goes through a plane of Cu₂, and leaves it partly filled, with Cu)", "on_the_relaxed_bare_face": "each element's outermost atom lies at a depth of 0.0 Å for Cu, 0.0 Å for Te, 1.7 Å for Cd and 1.8 Å for Ge", "hse06_gap_eV": 0.53, "r2scan_rvv10_gap_without_spin_orbit_coupling_eV": 0.16, "spin_orbit_coupling_included": true, "bare_ionisation_energy_eV": 4.85, "bare_electron_affinity_eV": 4.33}, "film": {"formula": "BaAgP", "space_group": "P6_3/mmc", "lattice_lengths_A": [4.484, 4.484, 8.865], "face": "(10-10)", "cells_in_the_ending": 1, "outer_planes_before_relaxing": "Ag, P at 1.3 Å, Ba₂ at 2.6 Å", "on_the_relaxed_bare_face": "each element's outermost atom lies at a depth of 0.0 Å for Ag, 1.0 Å for P and 2.3 Å for Ba", "note": "The lattice lengths are the unstrained crystal's, and the bare levels the strained film's.", "hse06_gap_eV": 0.73, "r2scan_rvv10_gap_without_spin_orbit_coupling_eV": 0.39, "spin_orbit_coupling_included": true, "bare_ionisation_energy_eV": 3.52, "bare_electron_affinity_eV": 2.78}, "fit": "2 cells of BaAgP(10-10) on 2 of Cu₂CdGeTe₄(001), with [1-210] along [110], in 75.7 Å² and 136 atoms; the film is strained by −1.8% and −3.0% in the plane and +1.6% along its normal", "values": {"valence_offset_eV": 0.2, "conduction_offset_eV": 0.4, "work_of_separation_J_per_m2": 0.79, "shortest_distance_across_A": 2.27, "interface_dipole_eV": -1.14, "alignment": "staggered (type II), with the lower conduction edge in Cu₂CdGeTe₄ and the higher valence edge in BaAgP"}, "standard_errors": {"valence_offset_eV": 0.2, "conduction_offset_eV": 0.2, "interface_dipole_eV": 0.2}, "definitions": {"valence_offset_eV": "The film's valence edge less the substrate's.", "conduction_offset_eV": "The film's conduction edge less the substrate's.", "work_of_separation_J_per_m2": "The energy to part the interface into two relaxed slabs, with the film still strained.", "shortest_distance_across_A": "The shortest distance between an atom of the substrate and one of the film.", "interface_dipole_eV": "How far joining raises the film's levels against the substrate's, from where a common vacuum level puts them.", "standard_errors": "Rough allowances for tied endings, a field in a slab, charge in r²SCAN's bands or a semimetal's gap on the k-mesh. They aren't statistical, and leave out the method's own error."}, "search": ["the learned potential PET-MAD, with D3's dispersion, relaxed 32 placings, and has a work of separation of 0.89 J/m² for this one", "Cu₂CdGeTe₄ ends, before relaxing and in one cell of its face, in Cu, Te₂ at 1.3 Å, CdGe at 3.0 Å (the cut goes through a plane of Cu₂, and leaves it partly filled, with Cu)", "BaAgP ends, before relaxing and in one cell of its face, in Ag, P at 1.3 Å, Ba₂ at 2.6 Å"], "other_endings": [], "bonding": "shortest distance across 2.27 Å (P–Cu, the film's atom first); contacts within 1.17 times their covalent radii and 0.7 Å of both atoms' shortest: P–Cu 2.6 per nm² at 2.27–2.32 Å, Ag–Cu 5.3 per nm² at 2.66–2.70 Å, Ag–Te 4.0 per nm² at 2.75–3.20 Å, Ba–Te 5.3 per nm² at 3.68–4.09 Å", "structure": {"cell_A": [[6.153, 6.153, 0.0], [-6.153, 6.153, 0.0], [0.0, 0.0, 60.48]], "symbols": "Cu Te Te Cd Ge Te Te Cu Cu Te Te Cd Ge Te Te Cu Cu Te Te Cd Ge Te Te Cu Cu Te Te Cd Ge Te Te Cu Cu Te Te Cd Ge Te Te Cu Cu Te Te Cd Ge Te Te Cu Cu Te Te Cd Ge Te Te Cu Cu Te Te Cd Ge Te Te Cu Ag P Ba Ba Ag P Ag P Ba Ba Ag P Ag P Ba Ba Ag P Ag P Ba Ba Ag P Ag P Ba Ba Ag P Ag P Ba Ba P Ag Ag P Ba Ba Ag P Ag P Ba Ba Ag P Ag P Ba Ba Ag P Ag P Ba Ba Ag P Ag P Ba Ba Ag P Ag P Ba Ba P Ag", "substrate_atoms": 64, "positions_from_the_learned_potential_A": [[-3.07, 6.18, 6.56], [1.26, 4.59, 6.6], [-1.23, 7.74, 6.6], [-3.08, 9.22, 8.17], [6.15, 6.15, 8.29], [4.67, 4.69, 9.89], [-4.68, 7.61, 9.9], [0.0, 3.08, 11.23], [-3.08, 6.15, 11.23], [-1.63, 7.78, 12.57], [1.63, 4.53, 12.57], [0.0, 0.0, 14.21], [3.08, 3.08, 14.21], [1.63, 1.63, 15.86], [4.53, 4.53, 15.86], [-3.08, 6.15, 17.2], [0.0, 3.08, 17.2], [1.45, 4.7, 18.54], [-1.45, 7.6, 18.54], [3.08, 3.08, 20.18], [0.0, 0.0, 20.18], [4.7, 4.7, 21.83], [1.45, 1.45, 21.83], [0.0, 3.08, 23.17], [-3.08, 6.15, 23.17], [-1.76, 7.92, 24.52], [1.7, 4.43, 24.46], [-5.87, 6.18, 26.77], [3.43, 3.56, 26.36], [1.92, 2.06, 28.12], [-0.37, 10.96, 29.25], [1.13, 8.95, 29.25], [3.08, 6.18, 6.56], [1.26, 10.75, 6.6], [-1.23, 1.58, 6.6], [3.07, 9.22, 8.17], [-0.0, 6.15, 8.29], [-1.48, 4.69, 9.89], [1.47, 7.61, 9.9], [0.0, 9.23, 11.23], [3.08, 6.15, 11.23], [-1.63, 1.63, 12.57], [-4.53, 4.53, 12.57], [0.0, 6.15, 14.21], [-3.08, 3.08, 14.21], [1.63, 7.78, 15.86], [-1.63, 4.53, 15.86], [3.08, 6.15, 17.2], [0.0, 9.23, 17.2], [-4.7, 4.7, 18.54], [-1.45, 1.45, 18.54], [-3.08, 3.08, 20.18], [0.0, 6.15, 20.18], [-1.45, 4.7, 21.83], [1.45, 7.6, 21.83], [0.0, 9.23, 23.17], [3.08, 6.15, 23.17], [-1.42, 1.47, 24.55], [1.5, 10.78, 24.53], [0.1, 6.29, 25.75], [-2.96, 3.14, 25.81], [2.13, 7.45, 27.36], [-1.81, 4.83, 27.42], [0.15, 3.69, 28.84], [-3.77, 7.8, 53.92], [-2.24, 9.33, 52.88], [-2.21, 6.22, 51.58], [0.8, 3.22, 51.58], [-5.32, 6.26, 50.28], [-2.24, 3.19, 50.31], [-0.7, 4.72, 48.94], [-3.78, 7.8, 48.99], [-0.71, 7.8, 47.65], [2.37, 4.72, 47.65], [-3.78, 7.8, 46.33], [-0.7, 4.72, 46.34], [0.83, 6.26, 45.02], [-2.24, 9.34, 45.01], [-2.24, 6.26, 43.71], [0.83, 3.18, 43.71], [-5.32, 6.26, 42.39], [-2.24, 3.18, 42.4], [-0.71, 4.72, 41.08], [-3.78, 7.8, 41.07], [-0.71, 7.8, 39.76], [2.37, 4.72, 39.76], [-3.78, 7.8, 38.45], [-0.7, 4.72, 38.45], [0.83, 6.26, 37.13], [-2.24, 9.34, 37.12], [-2.24, 6.26, 35.82], [0.83, 3.18, 35.82], [-5.32, 6.27, 34.51], [-2.23, 3.2, 34.52], [-0.56, 4.62, 33.23], [-3.78, 7.81, 33.21], [-0.76, 7.85, 31.89], [2.66, 4.47, 31.39], [-0.66, 4.64, 30.75], [0.67, 6.26, 29.45], [-0.7, 10.88, 53.92], [-5.31, 6.26, 52.88], [0.87, 9.3, 51.58], [3.87, 6.29, 51.58], [-2.24, 9.34, 50.28], [0.83, 6.26, 50.31], [2.37, 7.8, 48.94], [-0.71, 10.88, 48.99], [-3.78, 4.72, 47.65], [-0.71, 1.64, 47.65], [-0.71, 10.87, 46.33], [2.37, 7.8, 46.34], [-2.24, 3.18, 45.02], [-5.32, 6.26, 45.01], [0.83, 9.34, 43.71], [3.91, 6.26, 43.71], [-2.24, 9.34, 42.39], [0.83, 6.26, 42.4], [2.37, 7.8, 41.08], [-0.7, 10.87, 41.07], [-3.78, 4.72, 39.76], [-0.71, 1.64, 39.76], [-0.71, 10.87, 38.45], [2.37, 7.8, 38.45], [-2.24, 3.18, 37.13], [-5.32, 6.26, 37.12], [0.83, 9.34, 35.82], [3.91, 6.26, 35.82], [-2.28, 9.35, 34.51], [0.8, 6.3, 34.54], [2.42, 7.75, 33.29], [-0.72, 10.87, 33.29], [-3.85, 4.78, 31.78], [-0.54, 1.41, 31.62], [2.35, 7.73, 30.83], [-2.36, 3.02, 29.42]], "relaxed_positions_A": [[-3.07, 6.18, 6.56], [1.26, 4.59, 6.6], [-1.23, 7.74, 6.6], [-3.08, 9.22, 8.17], [6.15, 6.15, 8.29], [4.67, 4.69, 9.89], [-4.68, 7.61, 9.9], [0.0, 3.08, 11.23], [-3.08, 6.15, 11.23], [-1.63, 7.78, 12.57], [1.63, 4.53, 12.57], [0.0, 0.0, 14.21], [3.08, 3.08, 14.21], [1.63, 1.63, 15.86], [4.53, 4.53, 15.86], [-3.08, 6.15, 17.2], [0.0, 3.08, 17.2], [1.45, 4.7, 18.54], [-1.45, 7.6, 18.54], [3.08, 3.08, 20.18], [0.0, 0.0, 20.18], [4.7, 4.7, 21.83], [1.45, 1.45, 21.83], [0.0, 3.08, 23.17], [-3.08, 6.15, 23.17], [-1.78, 7.93, 24.52], [1.71, 4.42, 24.46], [-5.84, 6.22, 26.78], [3.47, 3.61, 26.38], [1.93, 2.09, 28.14], [-0.36, 10.93, 29.23], [1.14, 8.93, 29.24], [3.08, 6.18, 6.56], [1.26, 10.75, 6.6], [-1.23, 1.58, 6.6], [3.07, 9.22, 8.17], [-0.0, 6.15, 8.29], [-1.48, 4.69, 9.89], [1.47, 7.61, 9.9], [0.0, 9.23, 11.23], [3.08, 6.15, 11.23], [-1.63, 1.63, 12.57], [-4.53, 4.53, 12.57], [0.0, 6.15, 14.21], [-3.08, 3.08, 14.21], [1.63, 7.78, 15.86], [-1.63, 4.53, 15.86], [3.08, 6.15, 17.2], [0.0, 9.23, 17.2], [-4.7, 4.7, 18.54], [-1.45, 1.45, 18.54], [-3.08, 3.08, 20.18], [0.0, 6.15, 20.18], [-1.45, 4.7, 21.83], [1.45, 7.6, 21.83], [0.0, 9.23, 23.17], [3.08, 6.15, 23.17], [-1.42, 1.45, 24.53], [1.5, 10.79, 24.53], [0.12, 6.32, 25.68], [-2.94, 3.14, 25.79], [2.12, 7.46, 27.34], [-1.73, 4.8, 27.39], [0.18, 3.7, 28.88], [-3.78, 7.79, 53.93], [-2.24, 9.32, 52.88], [-2.21, 6.21, 51.58], [0.79, 3.2, 51.58], [-5.32, 6.25, 50.28], [-2.25, 3.17, 50.31], [-0.71, 4.71, 48.94], [-3.79, 7.79, 48.99], [-0.71, 7.79, 47.65], [2.37, 4.71, 47.65], [-3.79, 7.79, 46.34], [-0.71, 4.71, 46.34], [0.83, 6.25, 45.02], [-2.25, 9.32, 45.01], [-2.25, 6.25, 43.71], [0.83, 3.17, 43.71], [-5.32, 6.25, 42.39], [-2.25, 3.17, 42.4], [-0.71, 4.71, 41.08], [-3.78, 7.79, 41.07], [-0.71, 7.79, 39.76], [2.37, 4.71, 39.76], [-3.79, 7.79, 38.45], [-0.71, 4.71, 38.45], [0.83, 6.25, 37.13], [-2.25, 9.32, 37.12], [-2.25, 6.25, 35.82], [0.83, 3.17, 35.82], [-5.32, 6.27, 34.52], [-2.24, 3.19, 34.5], [-0.6, 4.62, 33.22], [-3.79, 7.8, 33.22], [-0.78, 7.87, 31.9], [2.64, 4.49, 31.48], [-0.67, 4.68, 30.75], [0.71, 6.27, 29.48], [-0.7, 10.86, 53.93], [-5.32, 6.25, 52.88], [0.87, 9.29, 51.58], [3.87, 6.28, 51.58], [-2.25, 9.32, 50.28], [0.83, 6.25, 50.31], [2.37, 7.78, 48.94], [-0.71, 10.86, 48.99], [-3.79, 4.71, 47.65], [-0.71, 1.63, 47.65], [-0.71, 10.86, 46.34], [2.37, 7.78, 46.34], [-2.25, 3.17, 45.02], [-5.32, 6.25, 45.01], [0.83, 9.32, 43.71], [3.91, 6.25, 43.71], [-2.25, 9.32, 42.39], [0.83, 6.25, 42.4], [2.37, 7.79, 41.08], [-0.71, 10.86, 41.07], [-3.79, 4.71, 39.76], [-0.71, 1.63, 39.76], [-0.71, 10.86, 38.45], [2.37, 7.78, 38.45], [-2.25, 3.17, 37.13], [-5.32, 6.25, 37.12], [0.83, 9.32, 35.82], [3.91, 6.25, 35.82], [-2.29, 9.34, 34.52], [0.82, 6.27, 34.5], [2.39, 7.77, 33.28], [-0.72, 10.86, 33.29], [-3.87, 4.82, 31.78], [-0.53, 1.41, 31.64], [2.37, 7.76, 30.82], [-2.35, 3.06, 29.43]], "largest_force_eV_per_A": 0.018}, "notes_on_the_results": {"known_limit": "Our DFT code often warns that a k-mesh, which is shifted off Γ, lacks the crystal's symmetry. For 107 bulk crystals with that warning, the HSE06 gaps were within 0.1 eV of VASP's. Its effect on the slabs is untested. ", "warnings": ["Cu₂CdGeTe₄'s bare levels, and so the dipole, are those of its partly filled plane, and may be far from a real surface's. So may the line-up, where the crystals hardly bond.", "The slab of BaAgP carries a field, by which its levels are put 0.15 eV higher at the interface than in its middle. The values are less sure for that.", "In r²SCAN's narrower gaps the two crystals' bands overlap, so charge that passes between them may make the offsets too small.", "The joined cell has rearranged, moving an atom of Te in Cu₂CdGeTe₄ by 1.9 Å, and another search could end elsewhere.", "Alone, the slab of Cu₂CdGeTe₄ has rearranged, moving an atom of Cu by 1.3 Å. Its bare levels are that slab's, and the work is measured against it."]}, "run_times": ["structure search with the learned potential PET-MAD and D3 (136 atoms): 196 s on 16 vCPUs (AMD EPYC).", "r²SCAN+rVV10 potentials and edges of a bulk crystal in our DFT code, 2 runs (6 to 8 atoms): 7 to 8 s each on 16 vCPUs (AMD EPYC).", "HSE06 band edges of a bulk crystal in our DFT code, 2 runs (6 to 8 atoms): 8 to 37 s each on 16 vCPUs (AMD EPYC).", "r²SCAN+rVV10 relaxation of a slab in our DFT code, 3 runs (64 to 136 atoms): 95 to 617 s each on 16 vCPUs (Intel Xeon).", "r²SCAN+rVV10 single point of a slab in our DFT code (136 atoms): 321 s on 60 vCPUs (Intel Xeon).", "r²SCAN+rVV10 single point of a slab in our DFT code, 2 runs (64 to 72 atoms): 91 to 118 s each on 16 vCPUs (Intel Xeon)."]}